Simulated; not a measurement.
{"formula": "Bi3TiTaO9", "space_group": "P2_1", "property": "effective masses", "method": {"name": "r²SCAN without spin–orbit coupling or phonons, as the bare bands' conductivity masses, averaged over each edge's carriers at 300 K", "program": "The DFT code and BoltzTraP2 26.3.1"}, "notes": ["A carrier's mass is the harmonic mean over directions.", "The distance to the next band is the least at one k-point, among the states within 0.1 eV of the edge.", "Spin–orbit coupling on its heavy atoms can change the masses markedly.", "Values are capped at 50 mₑ. A heavier mass is only rough, and the interpolation's noise can make it far too light.", "Coordinates of k are in the reciprocal axes of the conventional cell.", "The remaining notes are on the crystal's structure and ground state.", "With spin–orbit coupling a gap in r²SCAN is usually too narrow, so it needn't be nearer the real one than the gap without."], "caution": "Some of these results are doubtful; see the notes after them.", "structure": {"cell": {"a": 5.39, "b": 5.445, "c": 12.974, "beta": 101.76}, "sites": [["Bi", "2a", 0.0257, 0, 0.1004], ["Bi", "2a", 0.2587, 0.0091, 0.501], ["Bi", "2a", 0.428, 0.9932, 0.8985], ["Ti", "2a", 0.3341, 0.5609, 0.6762], ["Ta", "2a", 0.1654, 0.5642, 0.3262], ["O", "2a", 0.0316, 0.5666, 0.1822], ["O", "2a", 0.0321, 0.7985, 0.631], ["O", "2a", 0.0965, 0.2993, 0.6324], ["O", "2a", 0.2395, 0.77, 0.9994], ["O", "2a", 0.2605, 0.2704, 0.9995], ["O", "2a", 0.3236, 0.6019, 0.4973], ["O", "2a", 0.3406, 0.5747, 0.8136], ["O", "2a", 0.3678, 0.8788, 0.3295], ["O", "2a", 0.4702, 0.3763, 0.3309]], "relaxed_in": "r²SCAN", "starting_structure": "a guess, made by putting other elements into another crystal's structure, and relaxing or resizing it with learned potentials"}, "values": {"electron_mass_mₑ": 1.3, "electron_masses_by_direction_mₑ": {"along b": 0.74, "along a": 1.1, "normal to the ab plane": "over 50"}, "electron_density_of_states_mass_mₑ": 2.5, "effective_density_of_conduction_states_at_300_K_per_cm3": 9.9e+19, "conduction_bottom_at": "zone-boundary point k = (0, 0, 0.5)", "distance_to_the_next_conduction_band_eV": 0.01, "hole_mass_mₑ": 3.5, "hole_masses_by_direction_mₑ": {"along a": 1.6, "along b": 4.8, "normal to the ab plane": "over 50"}, "hole_density_of_states_mass_mₑ": 6.0, "effective_density_of_valence_states_at_300_K_per_cm3": 3.7e+20, "valence_top_at": "near k = (0.24, 0, −0.16)", "distance_to_the_next_valence_band_eV": 0.17}, "ground_state": {"method": "r²SCAN", "program": "dft", "energy_above_hull_meV_per_atom": 0, "magnetic_order": "none"}, "notes_on_the_results": {"notes": ["Electrons, whose edge lies at the zone-boundary point k = (0, 0, 0.5): 0.74 mₑ along b, 1.11 along a and 890 normal to the ab plane, with a harmonic mean of 1.33. Their density-of-states mass, with all bands and valleys, is 2.49 mₑ. At the edge's own wavevector, the next band lies 0.02 eV higher. Among the states within 0.1 eV of the edge, that vertical distance falls to about 0.01 eV.", "Holes, whose edge lies at a point near k = (0.24, 0, −0.16): 1.56 mₑ along a, 4.84 along b and 100 normal to the ab plane, with a harmonic mean of 3.49. Their density-of-states mass, with all bands and valleys, is 5.99 mₑ. At the edge's own wavevector, the next band lies 0.42 eV lower. Among the states within 0.1 eV of the edge, that vertical distance falls to about 0.17 eV.", "The remaining notes are on the crystal's structure and ground state.", "Without spin–orbit coupling, a wide gap in r²SCAN of an oxide of Bi is typically within about 10% of the measured edge of absorption."], "on_the_method": {"known_error": "We have no test on bands as narrow as its holes', whose masses depend strongly on the functional, and whose real carriers often hop as small polarons."}}, "run_times": {"this_property": ["r²SCAN single point with band energies, 5 runs (28 atoms, 30 k-points): from 27 s (bands at 45 k-points) to 1.8 min (bands at 320 k-points) on 16 vCPUs (AMD EPYC), summing to 7.1 min.", "r²SCAN single point with band energies (28 atoms, 30 k-points, bands at 2 k-points): 26 s on 4 vCPUs (AMD EPYC).", "BoltzTraP2, band interpolation and Boltzmann transport (28 atoms, 8 bands, 544 irreducible k-points): 6 s on 4 vCPUs (AMD EPYC).", "Together these used 1.9 vCPU-hours."]}}